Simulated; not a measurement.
{"formula": "Cs5PTe", "space_group": "P4/mmm", "property": "band gap", "method": {"name": "HSE06, without phonons or spin–orbit coupling, but for the values that name the coupling", "program": "dft", "known_error": "In our tests on 27 semiconductors to which it gave under 1 eV, HSE06 missed the measured gap by 0.2 eV on average."}, "notes": ["The change that spin–orbit coupling makes to the gap is from HSE06 made self-consistent with it."], "values": {"band_gap_eV": 0.77, "gap_type": "indirect", "valence_top_at": "M", "conduction_bottom_at": "Γ", "least_direct_gap_eV": 1.24, "least_direct_gap_at": "Γ", "band_gap_with_spin_orbit_eV": 0.76, "least_direct_gap_with_spin_orbit_eV": 1.23}, "structure": {"cell": {"a": 5.879, "c": 9.36}, "sites": [["Cs", "1a", 0, 0, 0], ["Cs", "4i", 0, 0.5, 0.2929], ["P", "1b", 0, 0, 0.5], ["Te", "1c", 0.5, 0.5, 0]], "relaxed_in": "r²SCAN+rVV10", "starting_structure": "a guess, made by putting other elements into another crystal's structure, and relaxing or resizing it with learned potentials"}, "ground_state": {"method": "r²SCAN+rVV10", "program": "dft", "energy_above_hull_meV_per_atom": 0, "band_gap_eV": 0.33, "band_gap_with_spin_orbit_eV": 0.33, "magnetic_order": "none"}, "run_times": {"this_property": ["HSE06 single point with band energies, 2 runs (7 atoms): 12 s (18 k-points, bands at 1 k-point) and 18 s (75 k-points, bands at 5 k-points) on 16 vCPUs (Intel Xeon).", "HSE06+SOC single point with band energies (7 atoms, 18 k-points, bands at 1 k-point): 49 s on 16 vCPUs (Intel Xeon).", "Together these used 21 vCPU-minutes."]}}